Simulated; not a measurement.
{"formula": "NaH3As2O7", "space_group": "C2/m", "property": "Bader charges", "method": {"name": "r²SCAN, with Bader's analysis of the density", "program": "our DFT code", "known_error": "In our tests on over 100 crystals, our DFT code's and VASP's mean charges of an element differed by 0.01 e in the median, and by about 0.3 e at most, in perchlorates, where our DFT code's match a calculation with all the electrons."}, "notes": ["Sites are numbered by element in the order of the structure's list, and are given only where an element's atoms differ by 0.05 e or more.", "A Bader charge is not an oxidation state: in a salt it's usually smaller, and in an alloy it also counts how the atoms share the space.", "Our own script averages the atoms' charges, and gives any maximum of the density on a bond between two like atoms of a non-metal or metalloid to those atoms.", "The remaining notes are on the crystal's structure and ground state.", "The gap in r²SCAN is typically 20 to 30% too narrow, by our tests."], "values": {"mean_charges_e": {"Na": 0.9, "H": 0.64, "As": 2.87, "O": -1.22}, "charges_of_unlike_sites_e": {"As1": 2.91, "As2": 2.82}, "mean_basin_volumes_Å3": {"Na": 8.4, "H": 1.8, "As": 6.8, "O": 16.6}}, "structure": {"cell": {"a": 11.501, "b": 9.271, "c": 6.007, "beta": 115.65}, "sites": [["Na", "4g", 0, 0.1784, 0], ["H", "4i", 0.319, 0, 0.6856], ["H", "8j", 0.1409, 0.1574, 0.5489], ["As", "4h", 0, 0.3482, 0.5], ["As", "4i", 0.2869, 0, 0.0511], ["O", "4i", 0.1508, 0, 0.072], ["O", "4i", 0.2463, 0, 0.737], ["O", "4i", 0.4105, 0, 0.5491], ["O", "8j", 0.0905, 0.2234, 0.4157], ["O", "8j", 0.1167, 0.3491, 0.8397]], "relaxed_in": "r²SCAN", "starting_structure": "a guess, made by putting other elements into another crystal's structure, and relaxing or resizing it with learned potentials"}, "ground_state": {"method": "r²SCAN", "program": "our DFT code", "energy_above_hull_meV_per_atom": 0, "magnetic_order": "none"}, "run_times": {"this_property": ["Our DFT code, r²SCAN single point with Bader charges (26 atoms, 147 k-points): 13 s on 16 vCPUs (Intel Xeon)."]}}